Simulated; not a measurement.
{"series": "The cleavage of zinc-blende BAs", "what_changes": "the plane", "about": "These values are gathered from the members' own records, and the series may have further members that aren't given here. A pair of members is compared in the methods that have both. The methods disagree on it if two put it in opposite orders, each by more than any stated margin, and it's otherwise too close to tell if one is within that margin. Signs are counted likewise. A percentage is null where the mean size is within the margin. Agreement between methods doesn't show that they're right.", "quantities": [{"quantity": "the lowest relaxed work of separation, in J/m²", "methods_and_checks": ["The work of separation is the energy to part the crystal at a cut, per unit area, and so is the sum of the two new faces' energies. The rigid one moves the two sides apart with no atom relaxed, and the traction is its slope with the opening. r²SCAN relaxed a member in VASP 6.6.1 (a patched build), and any other functional is a single point on its structures, strained to its own lattice but for HSE06 and r²SCAN+rVV10. On the cases calculated so far, the main method missed its check against published measurements, most of them taken from abstracts or at second hand: Griffith's toughness was off by 31% (0.18 MPa√m) at the median of 37 measured planes of brittle crystals, and too low in 25, and the order was right in 92% of the pairs whose measurements differ by over 30%. The plane of lowest toughness was one that is seen to cleave most readily in 36 of 47 crystals."], "members": [{"member": "(1 1 1)", "note": "The cut's two faces differ, and charge or a field can pass between them through so thin a slab. The work may then depend on its thickness. The rigid cut has no gap, as is usual for a polar cut, whose work may be much lower with a stepped cut in a larger cell than was searched. The wider slab's relaxation reaches its held middle, whose bonds changed by up to 1.2% and whose forces reach 0.5 eV/Å. So a thicker slab may give a lower work.", "r2SCAN": 3.47, "PBEsol": 3.42, "r2SCAN+rVV10": 3.88, "HSE06": 3.82}, {"member": "(1 1 0)", "r2SCAN": 3.15, "PBEsol": 3.37, "r2SCAN+rVV10": 3.57, "HSE06": 3.29}], "agreement": {"margin": 0.03, "all methods": {"on_each_member's_sign": {"agree": 2, "disagree": 0}, "on_each_pair's_order": {"agree": 1, "disagree": 0}}, "PBEsol against r2SCAN": {"on_each_member's_sign": {"agree": 2, "disagree": 0}, "on_each_pair's_order": {"agree": 1, "disagree": 0}, "mean_difference": 0.085, "mean_absolute_difference_as_percent_of_the_mean_size": 4.1, "mean_absolute_difference_in_changes_between_members_as_percent_of_their_mean_size": 84.4}, "r2SCAN+rVV10 against r2SCAN": {"on_each_member's_sign": {"agree": 2, "disagree": 0}, "on_each_pair's_order": {"agree": 1, "disagree": 0}, "mean_difference": 0.415, "mean_absolute_difference_as_percent_of_the_mean_size": 12.5, "mean_absolute_difference_in_changes_between_members_as_percent_of_their_mean_size": 3.1}, "HSE06 against r2SCAN": {"on_each_member's_sign": {"agree": 2, "disagree": 0}, "on_each_pair's_order": {"agree": 1, "disagree": 0}, "mean_difference": 0.245, "mean_absolute_difference_as_percent_of_the_mean_size": 7.4, "mean_absolute_difference_in_changes_between_members_as_percent_of_their_mean_size": 65.6}}}, {"quantity": "the rigid work of separation, in J/m²", "methods_and_checks": ["The work of separation is the energy to part the crystal at a cut, per unit area, and so is the sum of the two new faces' energies. The rigid one moves the two sides apart with no atom relaxed, and the traction is its slope with the opening. r²SCAN relaxed a member in VASP 6.6.1 (a patched build), and any other functional is a single point on its structures, strained to its own lattice but for HSE06 and r²SCAN+rVV10. On the cases calculated so far, the main method missed its check against published measurements, most of them taken from abstracts or at second hand: Griffith's toughness was off by 31% (0.18 MPa√m) at the median of 37 measured planes of brittle crystals, and too low in 25, and the order was right in 92% of the pairs whose measurements differ by over 30%. The plane of lowest toughness was one that is seen to cleave most readily in 36 of 47 crystals."], "members": [{"member": "(1 1 1)", "note": "The cut's two faces differ, and charge or a field can pass between them through so thin a slab. The work may then depend on its thickness. The rigid cut has no gap, as is usual for a polar cut, whose work may be much lower with a stepped cut in a larger cell than was searched. The wider slab's relaxation reaches its held middle, whose bonds changed by up to 1.2% and whose forces reach 0.5 eV/Å. So a thicker slab may give a lower work.", "r2SCAN": 4.45, "PBEsol": 4.65, "r2SCAN+rVV10": 4.84}, {"member": "(1 1 0)", "r2SCAN": 4.97, "PBEsol": 5.0, "r2SCAN+rVV10": 5.37}], "agreement": {"margin": 0.03, "all methods": {"on_each_member's_sign": {"agree": 2, "disagree": 0}, "on_each_pair's_order": {"agree": 1, "disagree": 0}}, "PBEsol against r2SCAN": {"on_each_member's_sign": {"agree": 2, "disagree": 0}, "on_each_pair's_order": {"agree": 1, "disagree": 0}, "mean_difference": 0.115, "mean_absolute_difference_as_percent_of_the_mean_size": 2.4, "mean_absolute_difference_in_changes_between_members_as_percent_of_their_mean_size": 32.7}, "r2SCAN+rVV10 against r2SCAN": {"on_each_member's_sign": {"agree": 2, "disagree": 0}, "on_each_pair's_order": {"agree": 1, "disagree": 0}, "mean_difference": 0.395, "mean_absolute_difference_as_percent_of_the_mean_size": 8.4, "mean_absolute_difference_in_changes_between_members_as_percent_of_their_mean_size": 1.9}}}, {"quantity": "the peak of the rigid traction, in GPa", "methods_and_checks": ["The work of separation is the energy to part the crystal at a cut, per unit area, and so is the sum of the two new faces' energies. The rigid one moves the two sides apart with no atom relaxed, and the traction is its slope with the opening. r²SCAN relaxed a member in VASP 6.6.1 (a patched build), and any other functional is a single point on its structures, strained to its own lattice but for HSE06 and r²SCAN+rVV10. On the cases calculated so far, the main method missed its check against published measurements, most of them taken from abstracts or at second hand: Griffith's toughness was off by 31% (0.18 MPa√m) at the median of 37 measured planes of brittle crystals, and too low in 25, and the order was right in 92% of the pairs whose measurements differ by over 30%. The plane of lowest toughness was one that is seen to cleave most readily in 36 of 47 crystals."], "members": [{"member": "(1 1 1)", "note": "The cut's two faces differ, and charge or a field can pass between them through so thin a slab. The work may then depend on its thickness. The rigid cut has no gap, as is usual for a polar cut, whose work may be much lower with a stepped cut in a larger cell than was searched. The wider slab's relaxation reaches its held middle, whose bonds changed by up to 1.2% and whose forces reach 0.5 eV/Å. So a thicker slab may give a lower work.", "r2SCAN": 31.8, "PBEsol": 31.8, "r2SCAN+rVV10": 32.7}, {"member": "(1 1 0)", "r2SCAN": 36.4, "PBEsol": 36.5, "r2SCAN+rVV10": 37.2}], "agreement": {"margin": 0.3, "all methods": {"on_each_member's_sign": {"agree": 2, "disagree": 0}, "on_each_pair's_order": {"agree": 1, "disagree": 0}}, "PBEsol against r2SCAN": {"on_each_member's_sign": {"agree": 2, "disagree": 0}, "on_each_pair's_order": {"agree": 1, "disagree": 0}, "mean_difference": 0.05, "mean_absolute_difference_as_percent_of_the_mean_size": 0.1, "mean_absolute_difference_in_changes_between_members_as_percent_of_their_mean_size": 2.2}, "r2SCAN+rVV10 against r2SCAN": {"on_each_member's_sign": {"agree": 2, "disagree": 0}, "on_each_pair's_order": {"agree": 1, "disagree": 0}, "mean_difference": 0.85, "mean_absolute_difference_as_percent_of_the_mean_size": 2.5, "mean_absolute_difference_in_changes_between_members_as_percent_of_their_mean_size": 2.2}}}, {"quantity": "Griffith's toughness at its least, in MPa√m", "methods_and_checks": ["The work of separation is the energy to part the crystal at a cut, per unit area, and so is the sum of the two new faces' energies. The rigid one moves the two sides apart with no atom relaxed, and the traction is its slope with the opening. r²SCAN relaxed a member in VASP 6.6.1 (a patched build), and any other functional is a single point on its structures, strained to its own lattice but for HSE06 and r²SCAN+rVV10. On the cases calculated so far, the main method missed its check against published measurements, most of them taken from abstracts or at second hand: Griffith's toughness was off by 31% (0.18 MPa√m) at the median of 37 measured planes of brittle crystals, and too low in 25, and the order was right in 92% of the pairs whose measurements differ by over 30%. The plane of lowest toughness was one that is seen to cleave most readily in 36 of 47 crystals."], "members": [{"member": "(1 1 1)", "note": "The cut's two faces differ, and charge or a field can pass between them through so thin a slab. The work may then depend on its thickness. The rigid cut has no gap, as is usual for a polar cut, whose work may be much lower with a stepped cut in a larger cell than was searched. The wider slab's relaxation reaches its held middle, whose bonds changed by up to 1.2% and whose forces reach 0.5 eV/Å. So a thicker slab may give a lower work.", "r2SCAN": 1.05}, {"member": "(1 1 0)", "r2SCAN": 0.97}]}]}